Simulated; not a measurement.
{"step": "SiBrI* → SiI* + Br*", "face": "C54-TiSi₂(111)", "method": "r²SCAN+rVV10 single points in two plane-wave PAW programs, our DFT code and VASP 6.6.1 (at 600 eV, mostly on its GW or hard potentials, with real-space projectors and from a rough start in RPBE), on a saddle and the minima on its two sides, as rev-vdW-DF2 made them from a learned potential's path. They share the slab of 72 atoms, the k-mesh and the smearing. Both values are without spin, so that they can be compared. rev-vdW-DF2 found no moment at the saddle, though r²SCAN may have a lower, magnetic state. The minima needn't be the lowest states of the reactants and products, and a star marks what is adsorbed. This tests the programs, and says nothing of the functional's own error.", "bonded": {"before": "Br to 1 Ti; Si to 2 Si and 1 Ti", "top": "Br to 1 Ti; Si to 2 Si and 1 Ti", "after": "Br to 1 Si and 1 Ti; Si to 2 Si and 3 Ti"}, "top_above_the_minimum_before_it_eV": {"our DFT code": -0.003, "VASP": -0.003, "difference": "0.000 eV, of values near zero"}, "top_above_the_minimum_after_it_eV": {"our DFT code": 0.499, "VASP": 0.499, "difference": "0.000 eV, 0.0% of their mean size"}, "run_times": ["r²SCAN+rVV10 single point on a slab in our DFT code, with a search for lower electronic states, 3 runs (75 atoms): 93 to 208 s each on 16 vCPUs (AMD EPYC, Intel Xeon)."]}